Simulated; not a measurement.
{"material": "P6₃/mmc Ti(0001) on P-4m2 InGaAs₂(100) [zincblende (110)]", "family": "metals on semiconductors and insulators", "design": {"substrate": "InGaAs2", "film": "Ti", "fit": 1}, "method": "One abrupt interface between two stoichiometric slabs in vacuum, at 0 K, with the film strained to the substrate. Indices are on the axes of each space group's standard setting. Each crystal was relaxed beforehand in r²SCAN+rVV10 in VASP. The learned potential PET-MAD ranked its faces and endings, and with D3 chose the arrangement, and but for magnetic metals and some other magnets set the film's thinning and inner displacements and each slab's far face, which DFT holds as they are. r²SCAN+rVV10 in our DFT code (PAW, 480 eV, dipole correction) relaxed up to 6 Å on each side of the interface, and the same atoms of each slab alone, for up to three pairs of endings. The values are those of the pair with the highest work of separation less the cost of its two cuts, which is the potential's less what the bare slabs gain in DFT. Band edges are those of the unstrained bulk crystals in HSE06, plus any spin–orbit shift from r²SCAN in VASP, lined up by the atoms' potentials in each slab's middle, and followed to the interface along any field there.", "check_against_measurements": {"summary": "The barriers were compared with published measurements on 249 pairs, whatever face was measured and with a pair's two barriers related by its measured gap, and were 0.45 eV off for electrons and 0.53 for holes (root mean square), with the largest misses on wide gaps. Their differences between two substrates under one metal beat predicting none, though for electrons only narrowly without the gaps of over 5 eV, but those between two metals on one substrate didn't: they were 0.44 eV off against 0.38, though 70% of those measured at 0.2 eV or more had the right sign. The works were compared with those of 62 pairs, mostly from liquid drops on ceramics or glass and then raised by 28% (the median by which the solid metals' calculated surface energies exceed their liquids' measured surface tensions), and were 0.76 J/m² too high on average, most of all on nitrides, SiC and diamond, and their differences were worse than predicting none (1.04 against 0.54 J/m²). The dipole is unchecked. Where two metals' barriers were calculated to differ by 0.65 eV or more, the measured difference was typically a third of that, so a ranking of metals is the calculation's, and may not hold in real contacts. The 25 electron barriers that were calculated at 0.6 eV or less, with 1.5 eV or more for holes, were 0.5 eV too low on average. About a fifth of the library was added after this comparison: most of its magnets, ordered alloys and semimetals, every crystal of over 24 atoms, and those with Pr, Nd or a noble gas. Eleven electron barriers with those metals, seven of them Cr's, were then 0.77 eV off, or 0.43 without Cr on BN, which was 2.2 eV too low. Three more were stopped unfinished.", "properties": {"electron barrier": {"bar": "missed, with an error in a change of substrate of 0.63 eV, against a bar of 0.40 and 1.31 for predicting no change", "least_change_taken_as_resolved": "0.65 eV"}, "hole barrier": {"bar": "missed, with an error in a change of substrate of 0.80 eV, against a bar of 0.40 and 1.71 for predicting no change", "least_change_taken_as_resolved": "0.8 eV"}}, "failed": {"a barrier's change between two metals on one substrate": "an error of 0.44 eV, against a bar of 0.40 and 0.38 for predicting no change", "work of separation": "an error in a change of 1.04 J/m², against a bar of 0.45 and 0.54 for predicting no change"}}, "known_limit": "Against measurements of liquid metals on crystals with a gap, this method's works of separation did worse than predicting no change. They are those of ideal, clean faces, and can be many times the measured ones, above all on diamond, SiC and nitrides.", "warnings": ["Under this face, InGaAs₂'s ordered cell has planes with unlike shares of In and Ga, where a random alloy's are alike. So its bare levels and the values belong to this ordering and ending, and needn't be the alloy's.", "InGaAs₂ is a small ordered cell, which stands for a crystal whose mixed atoms are usually disordered. Its gap and band edges may differ from a random one's by a few tenths of an eV.", "Nothing tests how far the two crystals would react in time, or whether this interface could be grown. Other faces, endings or oxygen contents can give very different values."], "caution": "Some of these results are doubtful; see the notes after them.", "substrate": {"formula": "InGaAs2", "space_group": "P-4m2", "lattice_lengths_A": [4.129, 4.129, 5.929], "face": "(100)", "cells_in_the_ending": 1, "outer_planes_before_relaxing": "GaAs, InAs at 2.1 Å", "on_the_relaxed_bare_face": "each element's outermost atom lies at a depth of 0.0 Å for As, 0.8 Å for Ga and 2.2 Å for In", "hse06_gap_eV": 0.56, "r2scan_rvv10_gap_without_spin_orbit_coupling_eV": 0.33, "spin_orbit_coupling_included": true, "bare_ionisation_energy_eV": 5.18, "bare_electron_affinity_eV": 4.62}, "film": {"formula": "Ti", "space_group": "P6_3/mmc", "lattice_lengths_A": [2.93, 2.93, 4.638], "face": "(0001)", "cells_in_the_ending": 1, "outer_planes_before_relaxing": "Ti, Ti at 2.3 Å", "note": "The lattice lengths are the unstrained crystal's, and the bare levels the strained film's.", "bare_work_function_eV": 4.61}, "fit": "16 cells of Ti(0001) on 5 of InGaAs₂(100), with [11-20] along [001], in 122.4 Å² and 200 atoms; the film is strained by +1.7% and +1.2% in the plane and −0.8% along its normal", "values": {"electron_barrier_eV": -0.23, "hole_barrier_eV": 0.79, "work_of_separation_J_per_m2": 2.7, "shortest_distance_across_A": 2.44, "interface_dipole_eV": 0.22}, "standard_errors": {"electron_barrier_eV": 0.23, "hole_barrier_eV": 0.23, "interface_dipole_eV": 0.23}, "definitions": {"electron_barrier_eV": "The substrate's conduction edge less the Fermi level.", "hole_barrier_eV": "The Fermi level less the substrate's valence edge.", "work_of_separation_J_per_m2": "The energy to part the interface into two relaxed slabs, with the film still strained.", "shortest_distance_across_A": "The shortest distance between an atom of the substrate and one of the film.", "interface_dipole_eV": "How far joining raises the film's levels against the substrate's, from where a common vacuum level puts them.", "standard_errors": "Rough allowances for tied endings, a field in a slab, charge in r²SCAN's bands or a semimetal's gap on the k-mesh. They aren't statistical, and leave out the method's own error."}, "search": ["the learned potential PET-MAD, with D3's dispersion, relaxed 32 placings of 2 pairs of endings, and has a work of separation of 2.77 J/m² for this one", "InGaAs₂ ends, before relaxing and in one cell of its face, in GaAs, InAs at 2.1 Å", "Ti ends, before relaxing and in one cell of its face, in Ti, Ti at 2.3 Å", "InGaAs₂'s indices are on its ordered cell's axes, and its (100) is the (110) face of its parent zincblende"], "other_endings": ["in the same DFT with InGaAs₂ ending in InAs, GaAs at 2.1 Å, which ranks 0.10 J/m² behind: electron barrier −0.13 eV, hole barrier 0.69 eV, dipole +0.36 eV and work of separation 2.60 J/m², with a bare ionisation energy of 4.94 eV for InGaAs₂ and Ti–As nearest across (its joined cell's furthest atom, of As, moved 1.05 Å; less sure, for charge in r²SCAN's own bands, a negative barrier and the start of a reaction or of mixing)"], "bonding": "shortest distance across 2.44 Å (Ti–As, the film's atom first); contacts within 1.17 times their covalent radii and 0.7 Å of both atoms' shortest: Ti–As 14.7 per nm² at 2.44–3.15 Å, Ti–Ga 11.4 per nm² at 2.50–3.13 Å", "structure": {"cell_A": [[0.0, 5.929, 0.0], [-20.643, 0.0, 0.0], [0.0, 0.0, 48.0]], "symbols": "In As Ga As In As Ga As In As Ga As In As Ga As In As Ga As In As Ga As In As Ga As In As Ga As In As Ga As In As Ga As In As Ga As In As Ga As In As Ga As In As Ga As In As Ga As In As Ga As In As Ga As In As Ga As In As Ga As In As Ga As In As Ga As In As Ga As In As Ga As In As Ga As In As Ga As In As Ga As In As Ga As In As Ga As In As Ga As In As Ga As Ti Ti Ti Ti Ti Ti Ti Ti Ti Ti Ti Ti Ti Ti Ti Ti Ti Ti Ti Ti Ti Ti Ti Ti Ti Ti Ti Ti Ti Ti Ti Ti Ti Ti Ti Ti Ti Ti Ti Ti Ti Ti Ti Ti Ti Ti Ti Ti Ti Ti Ti Ti Ti Ti Ti Ti Ti Ti Ti Ti Ti Ti Ti Ti Ti Ti Ti Ti Ti Ti Ti Ti Ti Ti Ti Ti Ti Ti Ti Ti", "substrate_atoms": 120, "positions_from_the_learned_potential_A": [[-16.52, 5.51, 7.58], [-14.46, 4.1, 6.95], [-14.45, 2.98, 9.15], [-16.51, 1.6, 9.19], [-16.51, 5.92, 11.28], [-14.45, 4.31, 11.26], [-14.45, 2.96, 13.33], [-16.51, 1.6, 13.33], [-16.51, 0.0, 15.4], [-14.45, 4.33, 15.4], [-14.45, 2.96, 17.46], [-16.51, 1.6, 17.46], [-16.51, 0.0, 19.53], [-14.45, 4.33, 19.53], [-14.45, 2.96, 21.59], [-16.51, 1.6, 21.59], [-16.51, 0.0, 23.65], [-14.45, 4.33, 23.65], [-14.44, 2.95, 25.68], [-16.49, 1.56, 25.76], [-16.58, 5.88, 27.81], [-14.46, 4.36, 27.72], [-14.12, 3.66, 29.99], [-16.6, 0.83, 30.26], [-12.39, 5.51, 7.58], [-10.33, 4.1, 6.95], [-10.32, 2.98, 9.15], [-12.39, 1.6, 9.19], [-12.38, 5.92, 11.28], [-10.32, 4.31, 11.26], [-10.32, 2.96, 13.33], [-12.39, 1.6, 13.33], [-12.39, 0.0, 15.4], [-10.32, 4.33, 15.4], [-10.32, 2.96, 17.46], [-12.39, 1.6, 17.46], [-12.39, 0.0, 19.53], [-10.32, 4.33, 19.53], [-10.32, 2.96, 21.59], [-12.39, 1.6, 21.59], [-12.39, 0.0, 23.65], [-10.32, 4.33, 23.65], [-10.31, 3.02, 25.73], [-12.36, 1.66, 25.71], [-12.44, 0.09, 27.74], [-10.34, 4.45, 27.79], [-10.65, 3.43, 29.96], [-12.54, 1.53, 30.01], [-8.26, 5.51, 7.58], [-6.2, 4.1, 6.95], [-6.19, 2.98, 9.15], [-8.26, 1.6, 9.19], [-8.26, 5.92, 11.28], [-6.19, 4.31, 11.26], [-6.19, 2.96, 13.33], [-8.26, 1.6, 13.33], [-8.26, 0.0, 15.4], [-6.19, 4.33, 15.4], [-6.19, 2.96, 17.46], [-8.26, 1.6, 17.46], [-8.26, 0.0, 19.53], [-6.19, 4.33, 19.53], [-6.19, 2.96, 21.59], [-8.26, 1.6, 21.59], [-8.26, 0.0, 23.65], [-6.19, 4.33, 23.65], [-6.22, 2.95, 25.69], [-8.28, 1.61, 25.76], [-8.22, 0.09, 27.89], [-6.17, 4.38, 27.73], [-6.57, 3.62, 29.97], [-8.44, 1.71, 30.0], [-4.13, 5.51, 7.58], [-2.07, 4.1, 6.95], [-2.06, 2.98, 9.15], [-4.13, 1.6, 9.19], [-4.13, 5.92, 11.28], [-2.06, 4.31, 11.26], [-2.06, 2.96, 13.33], [-4.13, 1.6, 13.33], [-4.13, 0.0, 15.4], [-2.06, 4.33, 15.4], [-2.06, 2.96, 17.46], [-4.13, 1.6, 17.46], [-4.13, 0.0, 19.53], [-2.06, 4.33, 19.53], [-2.06, 2.96, 21.59], [-4.13, 1.6, 21.59], [-4.13, 0.0, 23.65], [-2.06, 4.33, 23.65], [-2.11, 2.9, 25.65], [-4.16, 1.57, 25.76], [-4.04, 5.9, 27.83], [-2.05, 4.21, 27.7], [-1.38, 3.66, 30.0], [-3.91, 0.9, 30.27], [-0.01, 5.51, 7.58], [-18.58, 4.1, 6.95], [-18.58, 2.98, 9.15], [-20.64, 1.6, 9.19], [-20.64, 5.92, 11.28], [-18.58, 4.31, 11.26], [-18.58, 2.96, 13.33], [0.0, 1.6, 13.33], [0.0, 0.0, 15.4], [-18.58, 4.33, 15.4], [-18.58, 2.96, 17.46], [0.0, 1.6, 17.46], [0.0, 0.0, 19.53], [-18.58, 4.33, 19.53], [-18.58, 2.96, 21.59], [0.0, 1.6, 21.59], [0.0, 0.0, 23.65], [-18.58, 4.33, 23.65], [-18.54, 2.9, 25.64], [-0.0, 1.64, 25.68], [-20.64, 5.78, 27.5], [-18.58, 4.22, 27.69], [-19.19, 3.66, 29.99], [-0.0, 0.07, 30.17], [-5.09, 1.57, 41.05], [-4.22, 0.09, 38.9], [-5.09, 1.57, 36.57], [-4.16, 0.18, 34.21], [-5.32, 1.73, 32.06], [-2.51, 0.09, 41.05], [-1.64, 4.54, 38.9], [-2.51, 0.09, 36.57], [-1.67, 4.46, 34.28], [-2.31, 5.84, 31.9], [-5.09, 4.53, 41.05], [-4.22, 3.05, 38.9], [-5.09, 4.54, 36.57], [-4.3, 3.13, 34.26], [-5.06, 4.72, 31.94], [-2.51, 3.05, 41.05], [-1.64, 1.57, 38.9], [-2.51, 3.06, 36.57], [-1.61, 1.53, 34.23], [-2.7, 2.85, 32.08], [-20.57, 1.57, 41.05], [-19.7, 0.09, 38.9], [-20.57, 1.57, 36.57], [-19.72, 0.08, 34.27], [-20.54, 1.66, 32.01], [-17.99, 0.09, 41.05], [-17.12, 4.54, 38.9], [-17.99, 0.09, 36.57], [-17.14, 4.49, 34.21], [-18.21, 5.84, 31.89], [-20.57, 4.53, 41.05], [-19.7, 3.05, 38.9], [-20.57, 4.54, 36.57], [-19.6, 2.99, 34.3], [-20.55, 4.35, 32.11], [-17.99, 3.05, 41.05], [-17.12, 1.57, 38.9], [-17.99, 3.06, 36.57], [-17.05, 1.45, 34.22], [-17.76, 2.83, 32.01], [-15.41, 1.57, 41.05], [-14.54, 0.09, 38.9], [-15.41, 1.57, 36.57], [-14.51, 0.13, 34.24], [-15.08, 1.72, 31.93], [-12.83, 0.09, 41.05], [-11.96, 4.54, 38.9], [-12.83, 0.09, 36.57], [-11.99, 4.59, 34.36], [-12.77, 5.88, 31.98], [-15.41, 4.53, 41.05], [-14.54, 3.05, 38.9], [-15.41, 4.54, 36.57], [-14.56, 3.12, 34.26], [-15.45, 4.73, 32.0], [-12.83, 3.05, 41.05], [-11.96, 1.57, 38.9], [-12.83, 3.06, 36.57], [-11.97, 1.54, 34.22], [-12.63, 3.14, 32.07], [-10.25, 1.57, 41.05], [-9.38, 0.09, 38.9], [-10.25, 1.57, 36.57], [-9.32, 0.16, 34.27], [-10.28, 1.55, 31.89], [-7.67, 0.09, 41.05], [-6.8, 4.54, 38.9], [-7.67, 0.09, 36.57], [-6.78, 4.6, 34.24], [-7.71, 0.06, 31.91], [-10.25, 4.53, 41.05], [-9.38, 3.05, 38.9], [-10.25, 4.54, 36.57], [-9.47, 3.03, 34.29], [-10.25, 4.61, 32.27], [-7.67, 3.05, 41.05], [-6.8, 1.57, 38.9], [-7.67, 3.06, 36.57], [-6.85, 1.55, 34.29], [-7.75, 3.11, 32.12]], "relaxed_positions_A": [[-16.52, 5.51, 7.58], [-14.46, 4.1, 6.95], [-14.45, 2.98, 9.15], [-16.51, 1.6, 9.19], [-16.51, 5.92, 11.28], [-14.45, 4.31, 11.26], [-14.45, 2.96, 13.33], [-16.51, 1.6, 13.33], [-16.51, 0.0, 15.4], [-14.45, 4.33, 15.4], [-14.45, 2.96, 17.46], [-16.51, 1.6, 17.46], [-16.51, 0.0, 19.53], [-14.45, 4.33, 19.53], [-14.45, 2.96, 21.59], [-16.51, 1.6, 21.59], [-16.51, 0.0, 23.65], [-14.45, 4.33, 23.65], [-14.45, 2.95, 25.69], [-16.5, 1.56, 25.75], [-16.58, 5.9, 27.83], [-14.48, 4.34, 27.71], [-14.25, 3.53, 29.98], [-16.56, 0.81, 30.28], [-12.39, 5.51, 7.58], [-10.33, 4.1, 6.95], [-10.32, 2.98, 9.15], [-12.39, 1.6, 9.19], [-12.38, 5.92, 11.28], [-10.32, 4.31, 11.26], [-10.32, 2.96, 13.33], [-12.39, 1.6, 13.33], [-12.39, 0.0, 15.4], [-10.32, 4.33, 15.4], [-10.32, 2.96, 17.46], [-12.39, 1.6, 17.46], [-12.39, 0.0, 19.53], [-10.32, 4.33, 19.53], [-10.32, 2.96, 21.59], [-12.39, 1.6, 21.59], [-12.39, 0.0, 23.65], [-10.32, 4.33, 23.65], [-10.33, 3.02, 25.75], [-12.38, 1.63, 25.72], [-12.46, 0.06, 27.8], [-10.36, 4.43, 27.79], [-10.58, 3.35, 29.96], [-12.55, 1.51, 30.03], [-8.26, 5.51, 7.58], [-6.2, 4.1, 6.95], [-6.19, 2.98, 9.15], [-8.26, 1.6, 9.19], [-8.26, 5.92, 11.28], [-6.19, 4.31, 11.26], [-6.19, 2.96, 13.33], [-8.26, 1.6, 13.33], [-8.26, 0.0, 15.4], [-6.19, 4.33, 15.4], [-6.19, 2.96, 17.46], [-8.26, 1.6, 17.46], [-8.26, 0.0, 19.53], [-6.19, 4.33, 19.53], [-6.19, 2.96, 21.59], [-8.26, 1.6, 21.59], [-8.26, 0.0, 23.65], [-6.19, 4.33, 23.65], [-6.23, 2.95, 25.7], [-8.29, 1.61, 25.75], [-8.25, 0.09, 27.89], [-6.18, 4.4, 27.69], [-6.64, 3.64, 29.92], [-8.44, 1.71, 29.99], [-4.13, 5.51, 7.58], [-2.07, 4.1, 6.95], [-2.06, 2.98, 9.15], [-4.13, 1.6, 9.19], [-4.13, 5.92, 11.28], [-2.06, 4.31, 11.26], [-2.06, 2.96, 13.33], [-4.13, 1.6, 13.33], [-4.13, 0.0, 15.4], [-2.06, 4.33, 15.4], [-2.06, 2.96, 17.46], [-4.13, 1.6, 17.46], [-4.13, 0.0, 19.53], [-2.06, 4.33, 19.53], [-2.06, 2.96, 21.59], [-4.13, 1.6, 21.59], [-4.13, 0.0, 23.65], [-2.06, 4.33, 23.65], [-2.11, 2.91, 25.66], [-4.17, 1.58, 25.74], [-4.06, 5.95, 27.84], [-2.08, 4.24, 27.67], [-1.5, 3.8, 30.02], [-3.89, 0.83, 30.3], [-0.01, 5.51, 7.58], [-18.58, 4.1, 6.95], [-18.58, 2.98, 9.15], [-20.64, 1.6, 9.19], [-20.64, 5.92, 11.28], [-18.58, 4.31, 11.26], [-18.58, 2.96, 13.33], [0.0, 1.6, 13.33], [0.0, 0.0, 15.4], [-18.58, 4.33, 15.4], [-18.58, 2.96, 17.46], [0.0, 1.6, 17.46], [0.0, 0.0, 19.53], [-18.58, 4.33, 19.53], [-18.58, 2.96, 21.59], [0.0, 1.6, 21.59], [0.0, 0.0, 23.65], [-18.58, 4.33, 23.65], [-18.55, 2.91, 25.65], [-0.01, 1.64, 25.68], [-20.65, 5.8, 27.53], [-18.59, 4.22, 27.68], [-19.27, 3.59, 29.96], [-0.04, 0.16, 30.17], [-5.05, 1.58, 41.07], [-4.18, 0.1, 38.92], [-5.05, 1.58, 36.58], [-4.15, 0.18, 34.23], [-5.26, 1.71, 32.11], [-2.47, 0.1, 41.07], [-1.6, 4.54, 38.92], [-2.47, 0.1, 36.58], [-1.59, 4.42, 34.29], [-2.34, 5.79, 32.03], [-5.05, 4.54, 41.07], [-4.18, 3.06, 38.92], [-5.05, 4.55, 36.58], [-4.26, 3.16, 34.26], [-5.08, 4.66, 31.99], [-2.47, 3.06, 41.07], [-1.6, 1.58, 38.92], [-2.47, 3.07, 36.58], [-1.59, 1.5, 34.28], [-2.63, 2.81, 32.12], [-20.53, 1.58, 41.07], [-19.66, 0.1, 38.92], [-20.53, 1.58, 36.58], [-19.7, 0.07, 34.29], [-20.52, 1.68, 32.09], [-17.95, 0.1, 41.07], [-17.08, 4.54, 38.92], [-17.95, 0.1, 36.58], [-17.09, 4.5, 34.23], [-18.13, 5.92, 32.0], [-20.53, 4.54, 41.07], [-19.66, 3.06, 38.92], [-20.53, 4.55, 36.58], [-19.57, 3.01, 34.32], [-20.48, 4.4, 32.12], [-17.95, 3.06, 41.07], [-17.08, 1.58, 38.92], [-17.95, 3.07, 36.58], [-17.03, 1.48, 34.24], [-17.8, 2.92, 32.04], [-15.37, 1.58, 41.07], [-14.5, 0.1, 38.92], [-15.37, 1.58, 36.58], [-14.47, 0.16, 34.28], [-15.14, 1.76, 32.05], [-12.79, 0.1, 41.07], [-11.92, 4.54, 38.92], [-12.79, 0.1, 36.58], [-11.95, 4.59, 34.38], [-12.72, 5.94, 32.07], [-15.37, 4.54, 41.07], [-14.5, 3.06, 38.92], [-15.37, 4.55, 36.58], [-14.5, 3.13, 34.27], [-15.36, 4.72, 32.06], [-12.79, 3.06, 41.07], [-11.92, 1.58, 38.92], [-12.79, 3.07, 36.58], [-11.9, 1.58, 34.23], [-12.65, 3.18, 32.09], [-10.21, 1.58, 41.07], [-9.34, 0.1, 38.92], [-10.21, 1.58, 36.58], [-9.3, 0.19, 34.3], [-10.28, 1.54, 31.92], [-7.63, 0.1, 41.07], [-6.76, 4.54, 38.92], [-7.63, 0.1, 36.58], [-6.78, 4.6, 34.25], [-7.69, 0.08, 31.99], [-10.21, 4.54, 41.07], [-9.34, 3.06, 38.92], [-10.21, 4.55, 36.58], [-9.41, 3.04, 34.3], [-10.21, 4.63, 32.28], [-7.63, 3.06, 41.07], [-6.76, 1.58, 38.92], [-7.63, 3.07, 36.58], [-6.8, 1.55, 34.31], [-7.67, 3.1, 32.13]], "largest_force_eV_per_A": 0.068}, "notes_on_the_results": {"warnings": ["The Fermi level has reached r²SCAN's own conduction band, whose carriers hold it back, so the barriers are less sure. The edges are read just behind the relaxed atoms.", "A negative barrier's size isn't reliable, since the edges were corrected after the charge had settled, and the k-mesh misses the band's extremum. It means that there is little or no barrier, and that the other is about the gap.", "The joined cell has rearranged, moving an atom of As in InGaAs₂ by 1.5 Å, and another search could end elsewhere.", "The crystals have begun to react or mix, and the values include that. These atoms have lost at least half of their shortest bonds to their own crystal, and are bonded to the other: 2 As of InGaAs₂ (from Ga to Ti)."]}, "run_times": ["structure search with the learned potential PET-MAD and D3 (200 atoms): 271 s on 16 vCPUs (Intel Xeon).", "r²SCAN+rVV10 potentials and edges of a bulk crystal in our DFT code (4 atoms): 6 s on 16 vCPUs (AMD EPYC).", "HSE06 band edges of a bulk crystal in our DFT code (4 atoms): 7 s on 16 vCPUs (AMD EPYC).", "r²SCAN+rVV10 relaxation of a slab in our DFT code, 2 runs (200 atoms): 699 to 1,519 s each on 60 vCPUs (AMD EPYC, Intel Xeon).", "r²SCAN+rVV10 single point of a slab in our DFT code, 2 runs (200 atoms): 379 to 498 s each on 60 vCPUs (AMD EPYC).", "r²SCAN+rVV10 relaxation of a slab in our DFT code, 3 runs (80 to 120 atoms): 184 to 421 s each on 16 vCPUs (AMD EPYC).", "r²SCAN+rVV10 single point of a slab in our DFT code, 3 runs (80 to 120 atoms): 173 to 341 s each on 16 vCPUs (AMD EPYC)."]}